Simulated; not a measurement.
{"formula": "Gd10Si8O3", "space_group": "P6/mmm", "property": "plasma frequency and Fermi velocity", "method": {"name": "r²SCAN", "program": "The DFT code and BoltzTraP2 26.3.1", "known_error": "In our tests on 28 metals, its plasma frequencies missed the measured ones by 13% in the median and were mostly too high, most of all in the magnets Fe and FeSn, at 1.7 and 2.6 times the measured."}, "notes": ["BoltzTraP2 interpolated the bands from 132 irreducible k-points. The sums over the Fermi surface are at 300 K, without spin–orbit coupling. The plasma frequency is Drude's, unscreened. All electrons are taken to have one mean free path λ, which isn't calculated. Correlations that make electrons heavier are left out.", "These are the figures of the magnetic order that is given, and can change much with that order.", "The remaining notes are on the crystal's structure and ground state.", "r²SCAN can choose the wrong magnetic order in a metal."], "caution": "The crystal's structure or ground state is in some doubt; see the notes after the results.", "values": {"plasma_frequency_eV": 2.13, "rms_fermi_velocity_1e5_m_per_s": 3.64, "resistivity_times_mean_free_path_1e-16_ohm_m2": 42.5, "lowest_plasma_frequency_eV": 1.7, "highest_plasma_frequency_eV": 2.8, "resistivity_times_mean_free_path_along_best_axis_1e-16_ohm_m2": 26.7, "resistivity_times_mean_free_path_along_worst_axis_1e-16_ohm_m2": 60.4, "spin_polarisation_of_current_percent": 9}, "structure": {"cell": {"a": 10.525, "c": 4.429}, "sites": [["Gd", "1a", 0, 0, 0], ["Gd", "3g", 0.5, 0, 0.5], ["Gd", "6l", 0.2119, 0.4238, 0], ["Si", "2d", "1/3", "2/3", 0.5], ["Si", "6k", 0.2233, 0, 0.5], ["O", "3f", 0.5, 0, 0]], "relaxed_in": "r²SCAN", "starting_structure": "a guess, made by putting other elements into another crystal's structure, and relaxing or resizing it with learned potentials"}, "ground_state": {"method": "r²SCAN", "program": "dft", "energy_above_hull_meV_per_atom": 86, "magnetic_order": "ferrimagnetic", "kind_of_order_is_decided_in_this_method": false}, "notes_on_the_results": {"notes": ["The plasma frequency is 1.70 eV in the ab plane and 2.80 along c, with a root mean square of 2.13.", "The resistivity times λ is 60.4 × 10⁻¹⁶ Ω m² in the ab plane and 26.7 along c, with a harmonic mean of 42.5.", "The mean plasma frequency is 1.57 eV for the majority spin and 1.44 eV for the minority spin, which add in squares. In these sums the two spins have 0.18 and 0.09 states per eV and atom, with root-mean-square velocities of 3.28 and 4.29 × 10⁵ m/s. With one relaxation time, the current's spin polarisation is 9%, in favour of the majority spin.", "The remaining notes are on the crystal's structure and ground state.", "The magnetic order is undecided, since the lowest states are too close to rank with confidence."]}, "run_times": {"this_property": ["r²SCAN single point with band energies, 7 runs (21 atoms, 275 k-points, spin-polarised): from 29 s (bands at 30 k-points) to 81 s (bands at 160 k-points) on 16 vCPUs (AMD EPYC), summing to 7.2 min.", "BoltzTraP2, band interpolation and Boltzmann transport, 3 runs (21 atoms, 14 bands): from 3 s (30 irreducible k-points) to 3 s (132 irreducible k-points) on 4 vCPUs (AMD EPYC), summing to 9 s.", "Together these used 1.9 vCPU-hours."]}}